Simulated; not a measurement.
{"material": "amorphous Ge₃₁Sb₂₁Se₂₆.₄Te₂₁.₆", "family": "chalcogenide glasses", "design": {"Ge": 31, "As": 0, "Sb": 21, "Si": 0, "Ga": 0, "chalcogens": {"Se": 55, "Te": 45}}, "nominal_atomic_percent": {"Ge": 31, "Sb": 21, "Se": 26.4, "Te": 21.6}, "method": "One small cell of this glass, which a learned potential quenched from the melt. r²SCAN-D3 in the DFT code relaxed the atoms without spin, in a cell whose volume the potential had set, and HSE06 was run on the result. A gap lies between a cell's highest filled and lowest empty levels at Γ. The gap without tail states leaves about four orbitals per hundred atoms out of each band. The formation energy is from the elements' crystals, with no correction. The quench is many orders of magnitude faster than any real melt's, and the glass has no hydrogen or pores, so a deposited film may be denser or lighter. This composition may crystallise or unmix when it is really melted. In tests r²SCAN-D3 lowered the potential's resting cells by 20 to 75 meV/atom, so the potential's structures are approximate.", "check_against_measurements": "None of these values has been checked against measurements.", "atoms_in_the_cell": {"Ge": 24, "Sb": 16, "Se": 21, "Te": 17}, "shows_crystalline_order": false, "formation_energy_ev_per_atom": -0.043, "r2scan_gap_ev": 0.403, "r2scan_gap_without_tail_states_ev": 0.954, "hse06_gap_ev": 0.617, "hse06_gap_without_tail_states_ev": 1.218, "relaxation": {"converged": true, "steps": 11, "energy_change_ev": -2.334, "largest_force_left_ev_per_angstrom": 0.039}, "structure_from_the_learned_potential": {"cubic_cell_side_angstrom": 13.355, "positions_angstrom": {"Ge": [[11.491, 12.656, 13.285], [4.522, 5.969, 4.119], [0.408, 12.501, 7.201], [0.288, 7.571, 5.091], [0.52, 4.251, 11.615], [2.827, 7.083, 2.621], [11.759, 0.241, 10.996], [8.045, 7.524, 4.834], [6.177, 5.237, 2.339], [4.859, 10.707, 1.478], [2.032, 12.901, 12.203], [6.516, 13.245, 8.898], [10.947, 9.05, 7.017], [4.369, 12.174, 11.329], [3.203, 6.132, 10.459], [12.362, 10.333, 10.624], [7.816, 11.64, 12.296], [10.053, 12.971, 9.274], [4.784, 0.543, 5.865], [3.849, 4.924, 6.344], [9.107, 6.422, 12.736], [9.739, 6.754, 6.636], [10.734, 2.573, 10.977], [6.261, 6.647, 8.302]], "Sb": [[6.123, 0.804, 1.275], [2.331, 9.152, 5.888], [1.362, 12.917, 4.546], [1.199, 6.823, 12.265], [9.362, 7.863, 10.428], [8.371, 1.67, 4.816], [0.194, 9.889, 1.113], [2.133, 2.309, 4.001], [10.82, 1.975, 6.399], [1.871, 3.122, 6.743], [10.864, 3.988, 1.398], [8.732, 8.814, 2.509], [13.34, 5.75, 7.059], [9.963, 12.995, 3.423], [6.964, 7.354, 0.808], [5.8, 3.605, 11.29]], "Se": [[11.78, 8.994, 4.684], [3.819, 12.899, 1.336], [0.093, 12.491, 1.348], [3.289, 6.259, 0.437], [7.034, 13.106, 6.293], [5.657, 7.806, 5.136], [11.143, 4.918, 5.827], [0.851, 10.191, 7.772], [4.799, 2.224, 4.188], [3.575, 1.266, 7.757], [5.853, 4.359, 7.49], [0.586, 6.378, 3.047], [8.247, 11.418, 9.759], [2.87, 9.536, 2.455], [9.69, 0.509, 0.976], [5.654, 6.267, 10.901], [11.115, 6.495, 0.684], [12.158, 4.199, 9.953], [3.759, 11.935, 5.022], [6.26, 0.384, 11.903], [8.807, 5.874, 8.743]], "Te": [[8.851, 3.755, 12.604], [4.538, 11.434, 8.854], [12.112, 1.57, 3.84], [0.714, 0.391, 9.78], [13.258, 2.702, 0.221], [12.16, 7.674, 10.085], [7.092, 11.045, 2.904], [11.03, 12.322, 6.884], [8.942, 2.042, 9.038], [10.79, 10.108, 13.01], [4.959, 3.384, 0.718], [1.498, 10.201, 11.908], [2.955, 6.998, 7.877], [8.431, 4.641, 3.481], [8.365, 9.703, 6.482], [2.809, 3.5, 10.392], [5.557, 9.936, 12.352]]}}, "structure_relaxed_by_dft": {"cubic_cell_side_angstrom": 13.355, "positions_angstrom": {"Ge": [[11.451, 12.577, 13.273], [4.5, 6.158, 4.047], [0.46, 12.353, 7.318], [0.124, 7.439, 4.976], [0.585, 4.334, 11.717], [2.678, 7.062, 2.585], [11.833, 0.122, 10.913], [7.876, 7.755, 4.99], [6.296, 5.106, 2.401], [4.883, 10.494, 1.848], [2.118, 12.912, 12.52], [6.431, 13.294, 8.976], [10.945, 8.924, 6.847], [4.295, 12.132, 11.448], [3.133, 6.202, 10.293], [12.225, 10.461, 10.719], [7.684, 11.733, 12.422], [10.027, 13.051, 9.245], [4.983, 0.513, 5.896], [3.727, 5.124, 6.244], [9.224, 6.308, 12.71], [9.682, 6.686, 6.515], [10.779, 2.585, 10.93], [6.268, 6.71, 8.297]], "Sb": [[5.806, 0.805, 1.475], [2.009, 9.222, 5.595], [1.609, 12.611, 4.739], [1.232, 6.858, 12.357], [9.256, 7.796, 10.359], [8.385, 1.802, 4.67], [0.029, 9.638, 1.045], [2.017, 2.038, 4.036], [10.993, 2.092, 6.209], [1.871, 3.193, 6.694], [11.287, 3.99, 1.351], [8.841, 8.684, 2.637], [13.201, 5.76, 6.996], [9.884, 13.01, 3.258], [7.085, 7.228, 0.833], [6.054, 3.702, 11.374]], "Se": [[11.598, 8.824, 4.378], [3.592, 12.714, 1.491], [13.186, 12.244, 1.549], [3.44, 6.593, 0.379], [7.136, 13.075, 6.54], [5.463, 8.151, 4.909], [11.096, 4.836, 5.673], [0.893, 10.074, 7.902], [5.058, 2.067, 4.089], [3.776, 1.455, 7.684], [5.852, 4.558, 7.205], [0.571, 6.072, 2.991], [8.251, 11.535, 9.797], [2.33, 9.49, 2.52], [9.809, 0.674, 0.83], [5.621, 6.239, 10.986], [11.328, 6.493, 0.495], [12.021, 4.486, 10.249], [4.023, 11.793, 5.257], [6.133, 0.409, 12.04], [8.737, 5.815, 8.685]], "Te": [[8.986, 3.619, 12.726], [4.491, 11.402, 8.982], [12.4, 1.656, 3.815], [0.767, 0.374, 9.666], [0.326, 2.668, 0.291], [12.043, 7.858, 10.021], [7.484, 11.289, 2.897], [11.099, 12.34, 6.913], [9.049, 2.13, 8.992], [10.591, 10.132, 12.928], [4.843, 3.445, 0.634], [1.434, 10.274, 11.936], [2.937, 7.204, 7.703], [8.692, 4.33, 3.229], [8.309, 9.645, 6.712], [2.626, 3.585, 10.298], [5.441, 9.989, 12.495]]}}, "run_times": ["a learned potential's quench at 0.5 K/ps in LAMMPS, 4 melts to a run, 4 runs (400 to 401 atoms): 6,470 to 7,180 s each on 4 vCPUs (AMD EPYC).", "a learned potential's quench of 6 small cells in LAMMPS (78 atoms): 269 s on 4 vCPUs (AMD EPYC).", "r²SCAN-D3 relaxation, 6 runs (77 to 84 atoms): 132 to 286 s each on 16 vCPUs (AMD EPYC, Intel Xeon).", "r²SCAN-D3 single point, 6 runs (77 to 84 atoms): 11 to 26 s each on 16 vCPUs (AMD EPYC, Intel Xeon).", "HSE06 single point, 6 runs (77 to 84 atoms): 30 to 105 s each on 16 vCPUs (AMD EPYC, Intel Xeon)."]}